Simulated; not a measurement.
{"series": "Single impacts of H on bare Mo(110), along the normal, aimed at point 1 of an evenly scattered sequence", "what_changes": "the impact's energy", "about": "These values are gathered from the members' own records, and the series may have further members that aren't given here. A pair of members is compared in the methods that have both. The methods disagree on it if two put it in opposite orders, each by more than any stated margin, and it's otherwise too close to tell if one is within that margin. Signs are counted likewise. A percentage is null where the mean size is within the margin. Agreement between methods doesn't show that they're right.", "quantities": [{"quantity": "the projectile's greatest depth beneath the host's highest atom, in Å", "methods_and_checks": ["Each value is from one trajectory of a neutral atom into a slab at rest, by Born–Oppenheimer dynamics in VASP in the functional that is named. It hasn't been checked against measurements."], "members": [{"member": "5 eV", "note": "Its own record lists a doubt.", "r²SCAN": -0.25}, {"member": "25 eV", "note": "Its own record lists a doubt.", "r²SCAN": 10.28}]}, {"quantity": "the greatest kinetic energy of any of the slab's atoms, in eV", "methods_and_checks": ["Each value is from one trajectory of a neutral atom into a slab at rest, by Born–Oppenheimer dynamics in VASP in the functional that is named. It hasn't been checked against measurements."], "members": [{"member": "5 eV", "note": "Its own record lists a doubt.", "r²SCAN": 0.11}, {"member": "25 eV", "note": "Its own record lists a doubt.", "r²SCAN": 0.93}]}, {"quantity": "the potential energy at the step with the greatest force on the projectile, in eV", "methods_and_checks": ["Single points in VASP on structures from one r²SCAN trajectory for each member, counted from the slab at rest and the projectile far away. All the methods share those structures, and what an impact leaves is partly chance, so their agreement doesn't make a jump between members a trend. No such energy has been checked against a measurement."], "members": [{"member": "5 eV", "note": "Its own record lists a doubt.", "r²SCAN": 1.12, "r²SCAN+rVV10": 1.1, "PBEsol": 1.0, "RPBE": 1.37}, {"member": "25 eV", "note": "Its own record lists a doubt.", "r²SCAN": 22.12, "r²SCAN+rVV10": 22.1, "PBEsol": 21.96, "RPBE": 22.35}], "agreement": {"margin": 0.2, "all methods": {"on_each_member's_sign": {"agree": 2, "disagree": 0}, "on_each_pair's_order": {"agree": 1, "disagree": 0}}, "r²SCAN+rVV10 against r²SCAN": {"on_each_member's_sign": {"agree": 2, "disagree": 0}, "on_each_pair's_order": {"agree": 1, "disagree": 0}, "mean_difference": -0.02, "mean_absolute_difference_as_percent_of_the_mean_size": 0.2, "mean_absolute_difference_in_changes_between_members_as_percent_of_their_mean_size": 0.0}, "PBEsol against r²SCAN": {"on_each_member's_sign": {"agree": 2, "disagree": 0}, "on_each_pair's_order": {"agree": 1, "disagree": 0}, "mean_difference": -0.14, "mean_absolute_difference_as_percent_of_the_mean_size": 1.2, "mean_absolute_difference_in_changes_between_members_as_percent_of_their_mean_size": 0.2}, "RPBE against r²SCAN": {"on_each_member's_sign": {"agree": 2, "disagree": 0}, "on_each_pair's_order": {"agree": 1, "disagree": 0}, "mean_difference": 0.24, "mean_absolute_difference_as_percent_of_the_mean_size": 2.1, "mean_absolute_difference_in_changes_between_members_as_percent_of_their_mean_size": 0.1}}}]}